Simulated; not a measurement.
{"material": "Fm-3m LaS(100) on R-3m KErTe₂(10-14)", "family": "metals on semiconductors and insulators", "design": {"substrate": "KErTe2", "film": "LaS", "fit": 1}, "method": "One abrupt interface between two stoichiometric slabs in vacuum, at 0 K, with the film strained to the substrate. Indices are on the axes of each space group's standard setting. Each crystal was relaxed beforehand in r²SCAN+rVV10 in VASP. The learned potential PET-MAD ranked its faces and endings, and with D3 chose the arrangement, and but for magnetic metals and some other magnets set the film's thinning and inner displacements and each slab's far face, which DFT holds as they are. r²SCAN+rVV10 in our DFT code (PAW, 480 eV, dipole correction) relaxed up to 6 Å on each side of the interface, and the same atoms of each slab alone, for up to three pairs of endings. The values are those of the pair with the highest work of separation less the cost of its two cuts, which is the potential's less what the bare slabs gain in DFT. Band edges are those of the unstrained bulk crystals in HSE06, plus any spin–orbit shift from r²SCAN in VASP, lined up by the atoms' potentials in each slab's middle, and followed to the interface along any field there.", "check_against_measurements": {"summary": "The barriers were compared with published measurements on 249 pairs, whatever face was measured and with a pair's two barriers related by its measured gap, and were 0.45 eV off for electrons and 0.53 for holes (root mean square), with the largest misses on wide gaps. Their differences between two substrates under one metal beat predicting none, though for electrons only narrowly without the gaps of over 5 eV, but those between two metals on one substrate didn't: they were 0.44 eV off against 0.38, though 70% of those measured at 0.2 eV or more had the right sign. The works were compared with those of 62 pairs, mostly from liquid drops on ceramics or glass and then raised by 28% (the median by which the solid metals' calculated surface energies exceed their liquids' measured surface tensions), and were 0.76 J/m² too high on average, most of all on nitrides, SiC and diamond, and their differences were worse than predicting none (1.04 against 0.54 J/m²). The dipole is unchecked. Where two metals' barriers were calculated to differ by 0.65 eV or more, the measured difference was typically a third of that, so a ranking of metals is the calculation's, and may not hold in real contacts. The 25 electron barriers that were calculated at 0.6 eV or less, with 1.5 eV or more for holes, were 0.5 eV too low on average. About a fifth of the library was added after this comparison: most of its magnets, ordered alloys and semimetals, every crystal of over 24 atoms, and those with Pr, Nd or a noble gas. Eleven electron barriers with those metals, seven of them Cr's, were then 0.77 eV off, or 0.43 without Cr on BN, which was 2.2 eV too low. Three more were stopped unfinished.", "properties": {"electron barrier": {"bar": "missed, with an error in a change of substrate of 0.63 eV, against a bar of 0.40 and 1.31 for predicting no change", "least_change_taken_as_resolved": "0.65 eV"}, "hole barrier": {"bar": "missed, with an error in a change of substrate of 0.80 eV, against a bar of 0.40 and 1.71 for predicting no change", "least_change_taken_as_resolved": "0.8 eV"}}, "failed": {"a barrier's change between two metals on one substrate": "an error of 0.44 eV, against a bar of 0.40 and 0.38 for predicting no change", "work of separation": "an error in a change of 1.04 J/m², against a bar of 0.45 and 0.54 for predicting no change"}}, "warnings": ["The 4f electrons of Er are held in the core, as for a trivalent atom, by pslibrary's PAW files with an added f projector that was set by agreement with VASP.", "Nothing tests how far the two crystals would react in time, or whether this interface could be grown. Other faces, endings or oxygen contents can give very different values."], "caution": "Some of these results are doubtful; see the notes after them.", "substrate": {"formula": "KErTe2", "space_group": "R-3m", "lattice_lengths_A": [4.428, 4.428, 24.321], "face": "(10-14)", "cells_in_the_ending": 1, "outer_planes_before_relaxing": "KErTe, Te at 0.3 Å", "on_the_relaxed_bare_face": "each element's outermost atom lies at a depth of 0.0 Å for Te, 0.1 Å for K and 0.5 Å for Er", "hse06_gap_eV": 1.65, "r2scan_rvv10_gap_without_spin_orbit_coupling_eV": 1.6, "spin_orbit_coupling_included": true, "bare_ionisation_energy_eV": 4.57, "bare_electron_affinity_eV": 2.92}, "film": {"formula": "LaS", "space_group": "Fm-3m", "lattice_lengths_A": [5.866, 5.866, 5.866], "face": "(100)", "cells_in_the_ending": 1, "outer_planes_before_relaxing": "LaS, LaS at 2.9 Å", "on_the_relaxed_bare_face": "each element's outermost atom lies at a depth of 0.0 Å for S and 0.2 Å for La", "note": "The lattice lengths are the unstrained crystal's, and the bare levels the strained film's.", "bare_work_function_eV": 2.03}, "fit": "5 cells of LaS(100) on 2 of KErTe₂(10-14), with [031] along [1-210], in 84.9 Å² and 88 atoms; the film is strained by +3.4% and −4.5% in the plane and +0.4% along its normal", "values": {"electron_barrier_eV": 0.14, "hole_barrier_eV": 1.5, "work_of_separation_J_per_m2": 0.58, "shortest_distance_across_A": 2.85, "interface_dipole_eV": -1.03}, "standard_errors": {"electron_barrier_eV": 0.2, "hole_barrier_eV": 0.2, "interface_dipole_eV": 0.2}, "definitions": {"electron_barrier_eV": "The substrate's conduction edge less the Fermi level.", "hole_barrier_eV": "The Fermi level less the substrate's valence edge.", "work_of_separation_J_per_m2": "The energy to part the interface into two relaxed slabs, with the film still strained.", "shortest_distance_across_A": "The shortest distance between an atom of the substrate and one of the film.", "interface_dipole_eV": "How far joining raises the film's levels against the substrate's, from where a common vacuum level puts them.", "standard_errors": "Rough allowances for tied endings, a field in a slab, charge in r²SCAN's bands or a semimetal's gap on the k-mesh. They aren't statistical, and leave out the method's own error."}, "search": ["the learned potential PET-MAD, with D3's dispersion, relaxed 32 placings, and has a work of separation of 0.53 J/m² for this one", "KErTe₂ ends, before relaxing and in one cell of its face, in KErTe, Te at 0.3 Å", "LaS ends, before relaxing and in one cell of its face, in LaS, LaS at 2.9 Å", "the potential has no spin, and was given Y in place of Er"], "other_endings": [], "bonding": "shortest distance across 2.85 Å (S–Er, the film's atom first); contacts within 1.17 times their covalent radii and 0.7 Å of both atoms' shortest: S–Er 1.2 per nm² at 2.85 Å, La–Te 4.7 per nm² at 3.32–3.64 Å, La–K 3.5 per nm² at 3.71–4.10 Å, La–Er 1.2 per nm² at 3.99 Å", "structure": {"cell_A": [[8.857, 0.0, 0.0], [0.0, 9.585, 0.0], [0.0, 0.0, 43.2]], "symbols": "Te K Er Te Te K Er Te Te K Er Te Te K Er Te Te K Er Te Te K Er Te Te K Er Te Te K Er Te Te K Er Te Te K Er Te Te K Er Te Te K Er Te La S La S La S La S La S La S La S La S La S La S La S La S La S La S La S La S La S La S La S La S", "substrate_atoms": 48, "positions_from_the_learned_potential_A": [[0.0, 1.96, 7.18], [2.22, 8.83, 7.32], [2.21, 3.94, 7.69], [4.43, 6.11, 7.57], [2.21, 4.01, 10.67], [4.43, 1.35, 10.66], [4.43, 6.19, 10.68], [2.21, 8.3, 10.85], [0.0, 6.12, 13.8], [2.21, 3.45, 13.97], [2.21, 8.24, 13.97], [4.43, 0.77, 14.15], [2.21, 8.17, 17.04], [4.43, 5.49, 17.22], [4.43, 0.7, 17.22], [2.21, 2.82, 17.39], [0.01, 0.62, 20.36], [2.19, 7.56, 20.44], [2.18, 2.79, 20.46], [4.43, 4.91, 20.52], [2.2, 2.83, 23.7], [8.81, 0.1, 23.67], [8.78, 4.96, 23.82], [2.12, 7.04, 23.91], [4.43, 1.96, 7.18], [6.65, 8.83, 7.32], [6.64, 3.94, 7.69], [8.86, 6.11, 7.57], [6.64, 4.01, 10.67], [0.0, 1.35, 10.66], [8.85, 6.19, 10.68], [6.64, 8.3, 10.85], [4.43, 6.12, 13.8], [6.64, 3.45, 13.97], [6.64, 8.24, 13.97], [8.86, 0.77, 14.15], [6.64, 8.17, 17.04], [8.86, 5.49, 17.22], [8.86, 0.7, 17.22], [6.64, 2.82, 17.39], [4.41, 0.65, 20.35], [6.64, 7.58, 20.41], [6.68, 2.74, 20.46], [8.83, 4.92, 20.7], [6.65, 2.7, 23.66], [4.37, 0.06, 23.58], [4.41, 4.88, 23.46], [6.51, 6.98, 23.83], [7.04, 9.06, 35.76], [7.93, 2.36, 36.02], [7.93, 2.36, 32.96], [7.04, 9.07, 32.95], [7.06, 9.08, 30.04], [7.92, 2.37, 29.97], [7.86, 2.35, 27.04], [7.08, 9.12, 27.03], [8.81, 5.23, 35.76], [0.84, 8.11, 36.02], [0.84, 8.11, 32.96], [8.81, 5.23, 32.95], [8.82, 5.23, 29.97], [0.84, 8.09, 29.98], [0.9, 8.02, 27.07], [8.78, 5.17, 26.8], [3.5, 7.15, 35.76], [4.38, 0.44, 36.02], [4.38, 0.44, 32.96], [3.5, 7.15, 32.95], [3.51, 7.14, 30.1], [4.39, 0.44, 30.1], [4.39, 0.49, 27.35], [3.55, 7.18, 27.23], [5.27, 3.31, 35.76], [6.16, 6.19, 36.02], [6.16, 6.19, 32.96], [5.27, 3.31, 32.95], [5.26, 3.33, 30.05], [6.17, 6.2, 30.0], [6.17, 6.26, 27.06], [5.24, 3.37, 27.09], [1.73, 1.39, 35.76], [2.61, 4.27, 36.02], [2.61, 4.27, 32.96], [1.73, 1.4, 32.95], [1.71, 1.39, 30.05], [2.6, 4.27, 29.94], [2.59, 4.23, 26.99], [1.68, 1.31, 27.06]], "relaxed_positions_A": [[0.0, 1.96, 7.18], [2.22, 8.83, 7.32], [2.21, 3.94, 7.69], [4.43, 6.11, 7.57], [2.21, 4.01, 10.67], [4.43, 1.35, 10.66], [4.43, 6.19, 10.68], [2.21, 8.3, 10.85], [0.0, 6.12, 13.8], [2.21, 3.45, 13.97], [2.21, 8.24, 13.97], [4.43, 0.77, 14.15], [2.21, 8.17, 17.04], [4.43, 5.49, 17.22], [4.43, 0.7, 17.22], [2.21, 2.82, 17.39], [0.01, 0.66, 20.31], [2.18, 7.56, 20.45], [2.17, 2.81, 20.48], [4.43, 4.88, 20.53], [2.21, 2.86, 23.64], [8.79, 0.11, 23.68], [8.79, 4.95, 23.88], [2.12, 7.02, 23.87], [4.43, 1.96, 7.18], [6.65, 8.83, 7.32], [6.64, 3.94, 7.69], [8.86, 6.11, 7.57], [6.64, 4.01, 10.67], [0.0, 1.35, 10.66], [8.85, 6.19, 10.68], [6.64, 8.3, 10.85], [4.43, 6.12, 13.8], [6.64, 3.45, 13.97], [6.64, 8.24, 13.97], [8.86, 0.77, 14.15], [6.64, 8.17, 17.04], [8.86, 5.49, 17.22], [8.86, 0.7, 17.22], [6.64, 2.82, 17.39], [4.41, 0.68, 20.28], [6.65, 7.57, 20.43], [6.68, 2.77, 20.48], [8.83, 4.89, 20.7], [6.63, 2.75, 23.61], [4.36, 0.07, 23.55], [4.4, 4.92, 23.47], [6.52, 6.97, 23.81], [7.05, 9.04, 35.71], [7.94, 2.33, 35.97], [7.94, 2.33, 32.91], [7.05, 9.04, 32.9], [7.06, 9.04, 29.97], [7.93, 2.33, 29.93], [7.88, 2.34, 27.0], [7.08, 9.06, 27.0], [8.82, 5.2, 35.71], [0.85, 8.08, 35.97], [0.85, 8.08, 32.91], [8.82, 5.21, 32.9], [8.81, 5.18, 29.82], [0.85, 8.06, 29.94], [0.89, 7.96, 27.03], [8.79, 5.14, 26.72], [3.51, 7.12, 35.71], [4.4, 0.41, 35.97], [4.4, 0.41, 32.91], [3.51, 7.12, 32.9], [3.51, 7.1, 30.03], [4.39, 0.41, 30.03], [4.4, 0.44, 27.24], [3.55, 7.13, 27.18], [5.28, 3.29, 35.71], [6.17, 6.16, 35.97], [6.17, 6.16, 32.91], [5.28, 3.29, 32.9], [5.27, 3.3, 29.96], [6.17, 6.17, 29.96], [6.16, 6.16, 27.01], [5.25, 3.27, 27.04], [1.74, 1.37, 35.71], [2.62, 4.25, 35.97], [2.62, 4.25, 32.91], [1.74, 1.37, 32.9], [1.73, 1.36, 29.97], [2.61, 4.24, 29.92], [2.6, 4.18, 26.95], [1.7, 1.27, 27.01]], "largest_force_eV_per_A": 0.04}, "notes_on_the_results": {"known_limit": "Against measurements of liquid metals on crystals with a gap, this method's works of separation did worse than predicting no change. They are those of ideal, clean faces, and can be many times the measured ones, above all on diamond, SiC and nitrides. Where our DFT code holds a lanthanide's 4f shell in the core, it uses pslibrary's PAW files with an added f projector. That projector was set by agreement with VASP, so a repeat in VASP isn't wholly independent. ", "warnings": ["The Fermi level has reached r²SCAN's own conduction band, whose carriers hold it back, so the barriers are less sure. The edges are read just behind the relaxed atoms."]}, "run_times": ["structure search with the learned potential PET-MAD and D3 (88 atoms): 99 s on 16 vCPUs (AMD EPYC).", "r²SCAN+rVV10 potentials and edges of a bulk crystal in our DFT code (4 atoms): 7 s on 16 vCPUs (AMD EPYC).", "HSE06 band edges of a bulk crystal in our DFT code (4 atoms): 27 s on 16 vCPUs (AMD EPYC).", "r²SCAN+rVV10 relaxation of a slab in our DFT code, 3 runs (40 to 88 atoms): 51 to 404 s each on 16 vCPUs (Intel Xeon).", "r²SCAN+rVV10 single point of a slab in our DFT code, 3 runs (40 to 88 atoms): 53 to 263 s each on 16 vCPUs (Intel Xeon)."]}